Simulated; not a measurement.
{"formula": "Ta12Sn3Sb", "space_group": "Pmmm", "property": "Bader charges", "method": {"name": "r²SCAN, with Bader's analysis of the density", "program": "our DFT code", "known_error": "In our tests on over 100 crystals, our DFT code's and VASP's mean charges of an element differed by 0.01 e in the median, and by about 0.3 e at most, in perchlorates, where our DFT code's match a calculation with all the electrons."}, "notes": ["A Bader charge is not an oxidation state: in a salt it's usually smaller, and in an alloy it also counts how the atoms share the space.", "Our own script averages the atoms' charges, and gives any maximum of the density on a bond between two like atoms of a non-metal or metalloid to those atoms.", "Electrons between the atoms, as in an electride, count as an atom's unless the density has a maximum there.", "The values leave out spin–orbit coupling."], "values": {"mean_charges_e": {"Ta": 0.31, "Sn": -0.87, "Sb": -1.1}, "mean_basin_volumes_Å3": {"Ta": 17.5, "Sn": 21.1, "Sb": 22.4}}, "structure": {"cell": {"a": 5.287, "b": 5.288, "c": 10.577}, "sites": [["Ta", "2m", 0, 0.25, 0], ["Ta", "2n", 0, 0.2508, 0.5], ["Ta", "2s", 0.5, 0, 0.1247], ["Ta", "2s", 0.5, 0, 0.3752], ["Ta", "4x", 0.2505, 0.5, 0.2511], ["Sn", "1f", 0.5, 0.5, 0], ["Sn", "2q", 0, 0, 0.2499], ["Sb", "1h", 0.5, 0.5, 0.5]], "relaxed_in": "r²SCAN", "starting_structure": "a guess, made by putting other elements into another crystal's structure, and relaxing or resizing it with learned potentials"}, "ground_state": {"method": "r²SCAN", "program": "our DFT code", "energy_above_hull_meV_per_atom": 0, "magnetic_order": "none"}, "run_times": {"this_property": ["Our DFT code, r²SCAN single point with Bader charges (16 atoms, 294 k-points): 14 s on 16 vCPUs (AMD EPYC)."]}}